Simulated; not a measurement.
{"series": "Selective deposition: GaCl₃ [gallium trichloride] on a layer of each inhibitor on bare TiN(100)", "what_changes": "the inhibitor", "about": "These values are gathered from the members' own records, and the series may have further members that aren't given here. A pair of members is compared in the methods that have both. The methods disagree on it if two put it in opposite orders, each by more than any stated margin, and it's otherwise too close to tell if one is within that margin. Signs are counted likewise. A percentage is null where the mean size is within the margin. Agreement between methods doesn't show that they're right.", "quantities": [{"quantity": "the whole precursor's adsorption energy on the full layer, in eV", "methods_and_checks": ["Plane-wave PAW DFT on slabs in the DFT code. Learned potentials proposed the structures, r²SCAN+rVV10 converged them, and any other method is a single point on those. Energies have no zero-point terms. Each member has the fastest of its searched reactions, by transition-state theory at 250 °C and 10 Pa, so the sort can change along the series. A product can fall back until its by-product leaves, or until a further step uses it up, which is assumed to take a second. An H atom that splits off an arriving molecule on a metal is assumed not to return. The layer is one packing in a small periodic cell, on an ideal slab, and a missing molecule repeats in every cell. A real layer has a range of gaps, and boundaries and dirt, and can spread aside to make room. A co-reactant can also change it, as by hydrolysing a silane's remaining ligands. So these numbers don't say whether a real film grows. No barrier in a layer has been checked against a measurement. Forty cases on layers were searched again, from another seed and with twice the effort. In r²SCAN+rVV10, 76 bound states moved by 0.06 eV on average (5% of the binding), and three were lower by 0.2 to 0.9 eV. 126 reactions' tops moved by 0.15 eV (13% of their mean distance from the gas's level): 12 were lower by 0.2 to 1.3 eV, and 14 higher by 0.2 to 1.0. So the fastest rate at 250 °C moved over a hundredfold on 17 of 75 faces. Both searches share their potentials and their rules for sites, and can miss the same path. These are calculated steps on ideal slabs, and no forecast of whether or where a film grows, even where the methods agree. A rule that we built on such steps called 22 of 50 published cases of selective deposition rightly (44%), where always saying “no selectivity” gets 25."], "members": [{"member": "BuSH [butanethiol]", "r²SCAN+rVV10": -0.42, "rev-vdW-DF2": -0.33, "optB88-vdW": -0.47}, {"member": "aniline", "r²SCAN+rVV10": -0.96, "rev-vdW-DF2": -0.77, "optB88-vdW": -0.94}], "agreement": {"margin": 0.1, "all methods": {"on_each_member's_sign": {"agree": 2, "disagree": 0}, "on_each_pair's_order": {"agree": 1, "disagree": 0}}, "rev-vdW-DF2 against r²SCAN+rVV10": {"on_each_member's_sign": {"agree": 2, "disagree": 0}, "on_each_pair's_order": {"agree": 1, "disagree": 0}, "mean_difference": 0.14, "mean_absolute_difference_as_percent_of_the_mean_size": 20.3, "mean_absolute_difference_in_changes_between_members_as_percent_of_their_mean_size": 18.5}, "optB88-vdW against r²SCAN+rVV10": {"on_each_member's_sign": {"agree": 2, "disagree": 0}, "on_each_pair's_order": {"agree": 1, "disagree": 0}, "mean_difference": -0.015, "mean_absolute_difference_as_percent_of_the_mean_size": 5.1, "mean_absolute_difference_in_changes_between_members_as_percent_of_their_mean_size": 13.0}}}, {"quantity": "the energy of the fastest reaction's top on the full layer, from the reactants, in eV"}, {"quantity": "the whole precursor's adsorption energy on the layer with one molecule missing, in eV", "methods_and_checks": ["Plane-wave PAW DFT on slabs in the DFT code. Learned potentials proposed the structures, r²SCAN+rVV10 converged them, and any other method is a single point on those. Energies have no zero-point terms. Each member has the fastest of its searched reactions, by transition-state theory at 250 °C and 10 Pa, so the sort can change along the series. A product can fall back until its by-product leaves, or until a further step uses it up, which is assumed to take a second. An H atom that splits off an arriving molecule on a metal is assumed not to return. The layer is one packing in a small periodic cell, on an ideal slab, and a missing molecule repeats in every cell. A real layer has a range of gaps, and boundaries and dirt, and can spread aside to make room. A co-reactant can also change it, as by hydrolysing a silane's remaining ligands. So these numbers don't say whether a real film grows. No barrier in a layer has been checked against a measurement. Forty cases on layers were searched again, from another seed and with twice the effort. In r²SCAN+rVV10, 76 bound states moved by 0.06 eV on average (5% of the binding), and three were lower by 0.2 to 0.9 eV. 126 reactions' tops moved by 0.15 eV (13% of their mean distance from the gas's level): 12 were lower by 0.2 to 1.3 eV, and 14 higher by 0.2 to 1.0. So the fastest rate at 250 °C moved over a hundredfold on 17 of 75 faces. Both searches share their potentials and their rules for sites, and can miss the same path. These are calculated steps on ideal slabs, and no forecast of whether or where a film grows, even where the methods agree. A rule that we built on such steps called 22 of 50 published cases of selective deposition rightly (44%), where always saying “no selectivity” gets 25."], "members": [{"member": "BuSH [butanethiol]", "r²SCAN+rVV10": -0.52, "rev-vdW-DF2": -0.42, "optB88-vdW": -0.6}, {"member": "aniline", "r²SCAN+rVV10": -1.79, "rev-vdW-DF2": -1.53, "optB88-vdW": -1.75}], "agreement": {"margin": 0.1, "all methods": {"on_each_member's_sign": {"agree": 2, "disagree": 0}, "on_each_pair's_order": {"agree": 1, "disagree": 0}}, "rev-vdW-DF2 against r²SCAN+rVV10": {"on_each_member's_sign": {"agree": 2, "disagree": 0}, "on_each_pair's_order": {"agree": 1, "disagree": 0}, "mean_difference": 0.18, "mean_absolute_difference_as_percent_of_the_mean_size": 15.6, "mean_absolute_difference_in_changes_between_members_as_percent_of_their_mean_size": 12.6}, "optB88-vdW against r²SCAN+rVV10": {"on_each_member's_sign": {"agree": 2, "disagree": 0}, "on_each_pair's_order": {"agree": 1, "disagree": 0}, "mean_difference": -0.02, "mean_absolute_difference_as_percent_of_the_mean_size": 5.2, "mean_absolute_difference_in_changes_between_members_as_percent_of_their_mean_size": 9.4}}}]}